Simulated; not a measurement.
{"material": "I-4 ZnAl₂Se₄(100) on R3m MoS₂(0001)", "family": "junctions of semiconductors and insulators", "design": {"substrate": "MoS2 R3m", "film": "ZnAl2Se4", "fit": 1}, "method": "One abrupt interface between two stoichiometric slabs in vacuum, at 0 K, with the film strained to the substrate. Indices are on the axes of each space group's standard setting. Each crystal was relaxed beforehand in r²SCAN+rVV10 in VASP. The learned potential PET-MAD ranked its faces and endings, and with D3 chose the arrangement, and but for magnetic metals and some other magnets set the film's thinning and inner displacements and each slab's far face, which DFT holds as they are. r²SCAN+rVV10 in our DFT code (PAW, 480 eV, dipole correction) relaxed up to 6 Å on each side of the interface, and the same atoms of each slab alone, for up to three pairs of endings. The values are those of the pair with the highest work of separation less the cost of its two cuts, which is the potential's less what the bare slabs gain in DFT. Band edges are those of the unstrained bulk crystals in HSE06, plus any spin–orbit shift from r²SCAN in VASP, lined up by the atoms' potentials in each slab's middle, and followed to the interface along any field there.", "check_against_measurements": {"summary": "The valence offsets were compared with published measurements on 103 pairs, whatever face was measured, and the conduction offsets on 40, many of them derived from measured gaps. They were 0.91 and 0.93 eV off (root mean square). Half of the valence offsets were within 0.38 eV, but 19 missed by over 1 eV, and the worst by 3.9 eV. Sorted afterwards, those with a face that is said to be made neutral by a partly filled plane, or with a warning of a field, did no better than predicting no change, and those with a gap of over 6 eV were about 1.2 eV off. The work and the dipole are unchecked. About a fifth of the library was added after this comparison: most of its magnets, ordered alloys and semimetals, every crystal of over 24 atoms, and those with Pr, Nd or a noble gas.", "properties": {"valence offset": {"bar": "missed, with a mean error in a change of 0.92 eV, against a bar of 0.35 and 1.76 for predicting no change", "least_change_taken_as_resolved": "0.95 eV"}, "conduction offset": {"bar": "missed, with a mean error in a change of 0.70 eV, against a bar of 0.35 and 1.42 for predicting no change", "least_change_taken_as_resolved": "0.95 eV"}}}, "known_limit": "Our DFT code often warns that a k-mesh, which is shifted off Γ, lacks the crystal's symmetry. For 107 bulk crystals with that warning, the HSE06 gaps were within 0.1 eV of VASP's. Its effect on the slabs is untested.", "warnings": ["Nothing tests how far the two crystals would react in time, or whether this interface could be grown. Other faces, endings or oxygen contents can give very different values."], "caution": "Some of these results are doubtful; see the notes after them.", "substrate": {"formula": "MoS2", "space_group": "R3m", "lattice_lengths_A": [3.178, 3.178, 18.608], "face": "(0001)", "cells_in_the_ending": 1, "outer_planes_before_relaxing": "S, Mo at 1.6 Å", "on_the_relaxed_bare_face": "each element's outermost atom lies at a depth of 0.0 Å for S and 1.6 Å for Mo", "hse06_gap_eV": 1.41, "r2scan_rvv10_gap_without_spin_orbit_coupling_eV": 1.02, "spin_orbit_coupling_included": true, "bare_ionisation_energy_eV": 5.74, "bare_electron_affinity_eV": 4.33}, "film": {"formula": "ZnAl2Se4", "space_group": "I-4", "lattice_lengths_A": [5.543, 5.543, 10.852], "face": "(100)", "cells_in_the_ending": 1, "outer_planes_before_relaxing": "Se₂, ZnAl₂ at 1.5 Å, Se₄ at 2.8 Å (the cut goes through a plane of Se₄, and leaves it partly filled, with Se₂)", "on_the_relaxed_bare_face": "each element's outermost atom lies at a depth of 0.0 Å for Se, 1.4 Å for Al and 1.8 Å for Zn", "note": "The lattice lengths are the unstrained crystal's, and the bare levels the strained film's.", "hse06_gap_eV": 3.23, "r2scan_rvv10_gap_without_spin_orbit_coupling_eV": 2.89, "spin_orbit_coupling_included": true, "bare_ionisation_energy_eV": 7.26, "bare_electron_affinity_eV": 4.03}, "fit": "2 cells of ZnAl₂Se₄(100) on 14 of MoS₂(0001), with [010] along [10-10], in 122.4 Å² and 266 atoms; the film is strained by +2.5% and −0.7% in the plane and −0.8% along its normal", "values": {"valence_offset_eV": -1.65, "conduction_offset_eV": 0.17, "work_of_separation_J_per_m2": 0.16, "shortest_distance_across_A": 3.38, "interface_dipole_eV": -0.12, "alignment": "straddling (type I), with the lower conduction edge in MoS₂ and the higher valence edge in MoS₂"}, "standard_errors": {}, "definitions": {"valence_offset_eV": "The film's valence edge less the substrate's.", "conduction_offset_eV": "The film's conduction edge less the substrate's.", "work_of_separation_J_per_m2": "The energy to part the interface into two relaxed slabs, with the film still strained.", "shortest_distance_across_A": "The shortest distance between an atom of the substrate and one of the film.", "interface_dipole_eV": "How far joining raises the film's levels against the substrate's, from where a common vacuum level puts them."}, "search": ["the learned potential PET-MAD, with D3's dispersion, relaxed 32 placings, and has a work of separation of 0.18 J/m² for this one", "MoS₂ ends, before relaxing and in one cell of its face, in S, Mo at 1.6 Å", "ZnAl₂Se₄ ends, before relaxing and in one cell of its face, in Se₂, ZnAl₂ at 1.5 Å, Se₄ at 2.8 Å (the cut goes through a plane of Se₄, and leaves it partly filled, with Se₂)"], "other_endings": [], "bonding": "shortest distance across 3.38 Å (Se–S, the film's atom first); contacts within 1.17 times their covalent radii and 0.7 Å of both atoms' shortest: none", "structure": {"cell_A": [[0.0, 5.504, 0.0], [-22.243, 0.0, 0.0], [0.0, 0.0, 57.6]], "symbols": "S Mo S S Mo S S Mo S S Mo S S Mo S S Mo S S Mo S S Mo S S Mo S S Mo S S Mo S S Mo S S Mo S S Mo S S Mo S S Mo S S Mo S S Mo S S Mo S S Mo S S Mo S S Mo S S Mo S S Mo S S Mo S S Mo S S Mo S S Mo S S Mo S S Mo S S Mo S S Mo S S Mo S S Mo S S Mo S S Mo S S Mo S S Mo S S Mo S S Mo S S Mo S S Mo S S Mo S S Mo S S Mo S S Mo S S Mo S S Mo S S Mo S S Mo S S Mo S S Mo S S Mo S S Mo S S Mo S S Mo S Se Se Zn Al Al Se Se Se Se Zn Al Al Se Se Se Se Zn Al Al Se Se Se Se Zn Al Al Se Se Se Se Zn Al Al Se Se Se Se Zn Al Al Se Se Se Se Zn Al Al Se Se Se Se Zn Al Al Se Se Se Se Zn Al Al Se Se Se Se Zn Al Al Se Se Se Se Zn Al Al Se Se Se Se Zn Al Al Se Se Se Se Zn Al Al Se Se Se Se Zn Al Al Se Se", "substrate_atoms": 168, "positions_from_the_learned_potential_A": [[-17.48, 0.93, 6.65], [-17.48, 2.76, 8.21], [-17.48, 0.93, 9.76], [-19.07, 0.0, 12.8], [-19.07, 1.83, 14.35], [-19.07, 0.0, 15.91], [-19.07, 1.83, 19.0], [-17.48, 0.92, 20.55], [-19.07, 1.83, 22.11], [-17.48, 0.91, 25.15], [-17.48, 2.74, 26.7], [-17.48, 0.91, 28.26], [-19.07, 3.68, 6.65], [-19.07, 0.01, 8.21], [-19.07, 3.68, 9.76], [-20.65, 2.75, 12.8], [-20.65, 4.59, 14.35], [-20.65, 2.75, 15.91], [-20.65, 4.59, 19.0], [-19.07, 3.67, 20.55], [-20.65, 4.59, 22.11], [-19.06, 3.66, 25.14], [-19.07, 5.49, 26.69], [-19.08, 3.66, 28.25], [-14.3, 0.93, 6.65], [-14.3, 2.76, 8.21], [-14.3, 0.93, 9.76], [-15.89, 0.0, 12.8], [-15.89, 1.83, 14.35], [-15.89, 0.0, 15.91], [-15.89, 1.83, 19.0], [-14.3, 0.92, 20.55], [-15.89, 1.83, 22.11], [-14.3, 0.91, 25.14], [-14.3, 2.74, 26.7], [-14.3, 0.9, 28.25], [-15.89, 3.68, 6.65], [-15.89, 0.01, 8.21], [-15.89, 3.68, 9.76], [-17.48, 2.75, 12.8], [-17.48, 4.59, 14.35], [-17.48, 2.75, 15.91], [-17.48, 4.59, 19.0], [-15.89, 3.67, 20.55], [-17.48, 4.59, 22.11], [-15.89, 3.66, 25.15], [-15.89, 5.49, 26.7], [-15.89, 3.66, 28.26], [-11.12, 0.93, 6.65], [-11.12, 2.76, 8.21], [-11.12, 0.93, 9.76], [-12.71, 0.0, 12.8], [-12.71, 1.83, 14.35], [-12.71, 0.0, 15.91], [-12.71, 1.83, 19.0], [-11.12, 0.92, 20.55], [-12.71, 1.83, 22.11], [-11.12, 0.91, 25.14], [-11.13, 2.74, 26.7], [-11.13, 0.91, 28.25], [-12.71, 3.68, 6.65], [-12.71, 0.01, 8.21], [-12.71, 3.68, 9.76], [-14.3, 2.75, 12.8], [-14.3, 4.59, 14.35], [-14.3, 2.75, 15.91], [-14.3, 4.59, 19.0], [-12.71, 3.67, 20.55], [-14.3, 4.59, 22.11], [-12.71, 3.66, 25.14], [-12.72, 5.49, 26.69], [-12.71, 3.67, 28.25], [-7.95, 0.93, 6.65], [-7.95, 2.76, 8.21], [-7.95, 0.93, 9.76], [-9.53, 0.0, 12.8], [-9.53, 1.83, 14.35], [-9.53, 0.0, 15.91], [-9.53, 1.83, 19.0], [-7.94, 0.92, 20.55], [-9.53, 1.83, 22.11], [-7.94, 0.9, 25.15], [-7.95, 2.73, 26.7], [-7.95, 0.9, 28.26], [-9.53, 3.68, 6.65], [-9.54, 0.01, 8.21], [-9.53, 3.68, 9.76], [-11.12, 2.75, 12.8], [-11.12, 4.59, 14.35], [-11.12, 2.75, 15.91], [-11.12, 4.59, 19.0], [-9.53, 3.67, 20.55], [-11.12, 4.59, 22.11], [-9.53, 3.65, 25.14], [-9.54, 5.49, 26.7], [-9.54, 3.65, 28.25], [-4.77, 0.93, 6.65], [-4.77, 2.76, 8.21], [-4.77, 0.93, 9.76], [-6.36, 0.0, 12.8], [-6.36, 1.83, 14.35], [-6.36, 0.0, 15.91], [-6.36, 1.83, 19.0], [-4.77, 0.92, 20.55], [-6.36, 1.83, 22.11], [-4.77, 0.91, 25.15], [-4.77, 2.74, 26.7], [-4.76, 0.9, 28.26], [-6.36, 3.68, 6.65], [-6.36, 0.01, 8.21], [-6.36, 3.68, 9.76], [-7.94, 2.75, 12.8], [-7.94, 4.59, 14.35], [-7.94, 2.75, 15.91], [-7.94, 4.59, 19.0], [-6.36, 3.67, 20.55], [-7.94, 4.59, 22.11], [-6.36, 3.66, 25.15], [-6.36, 5.49, 26.71], [-6.36, 3.66, 28.26], [-1.59, 0.93, 6.65], [-1.59, 2.76, 8.21], [-1.59, 0.93, 9.76], [-3.18, 0.0, 12.8], [-3.18, 1.83, 14.35], [-3.18, 0.0, 15.91], [-3.18, 1.83, 19.0], [-1.59, 0.92, 20.55], [-3.18, 1.83, 22.11], [-1.59, 0.9, 25.13], [-1.59, 2.73, 26.69], [-1.58, 0.89, 28.23], [-3.18, 3.68, 6.65], [-3.18, 0.01, 8.21], [-3.18, 3.68, 9.76], [-4.77, 2.75, 12.8], [-4.77, 4.59, 14.35], [-4.77, 2.75, 15.91], [-4.77, 4.59, 19.0], [-3.18, 3.67, 20.55], [-4.77, 4.59, 22.11], [-3.19, 3.65, 25.14], [-3.18, 5.48, 26.69], [-3.17, 3.66, 28.25], [-20.66, 0.93, 6.65], [-20.66, 2.76, 8.21], [-20.66, 0.93, 9.76], [-0.0, 0.0, 12.8], [-0.0, 1.83, 14.35], [-22.24, 0.0, 15.91], [-0.0, 1.83, 19.0], [-20.65, 0.92, 20.55], [-22.24, 1.83, 22.11], [-20.65, 0.91, 25.13], [-20.66, 2.74, 26.68], [-20.66, 0.91, 28.24], [-0.0, 3.68, 6.65], [-0.0, 0.01, 8.21], [-0.0, 3.68, 9.76], [-1.59, 2.75, 12.8], [-1.59, 4.59, 14.35], [-1.59, 2.75, 15.91], [-1.59, 4.59, 19.0], [-0.0, 3.67, 20.55], [-1.59, 4.59, 22.11], [-0.0, 3.65, 25.12], [-22.24, 5.48, 26.68], [-0.0, 3.65, 28.24], [-1.8, 5.1, 50.95], [-21.16, 2.22, 50.83], [-13.79, 3.99, 49.13], [-20.28, 3.28, 49.02], [-0.42, 0.86, 49.6], [-18.34, 2.26, 48.1], [-15.71, 5.08, 48.04], [-21.33, 5.04, 47.94], [-1.64, 2.21, 47.92], [-19.79, 0.88, 46.62], [-14.27, 0.9, 46.63], [-17.02, 3.66, 46.61], [-1.69, 5.01, 45.31], [-21.26, 2.32, 45.26], [-15.72, 2.19, 45.22], [-18.36, 5.05, 45.17], [-3.13, 3.64, 43.88], [-19.82, 3.65, 43.87], [-0.35, 0.89, 43.86], [-18.35, 2.26, 42.57], [-15.7, 5.08, 42.51], [-21.28, 4.94, 42.48], [-1.68, 2.3, 42.42], [-19.81, 0.89, 41.13], [-3.13, 0.89, 41.12], [-17.04, 3.64, 41.11], [-1.67, 5.01, 39.82], [-21.26, 2.32, 39.76], [-15.72, 2.19, 39.73], [-18.36, 5.05, 39.68], [-3.13, 3.64, 38.39], [-19.82, 3.65, 38.38], [-0.35, 0.89, 38.37], [-18.33, 2.26, 37.09], [-15.73, 5.08, 37.03], [-21.25, 4.95, 36.98], [-1.7, 2.29, 36.93], [-19.75, 0.9, 35.66], [-3.17, 0.89, 35.64], [-17.01, 3.63, 35.62], [-1.64, 5.1, 34.35], [-21.3, 2.23, 34.32], [-15.71, 2.19, 34.2], [-18.32, 5.03, 34.13], [-2.68, 3.32, 33.14], [-20.26, 4.0, 33.24], [-0.41, 0.93, 32.68], [-21.16, 5.06, 31.45], [-1.79, 2.2, 31.34], [-12.92, 5.1, 50.95], [-10.04, 2.22, 50.83], [-2.67, 3.99, 49.13], [-9.15, 3.28, 49.02], [-11.54, 0.86, 49.6], [-7.22, 2.26, 48.1], [-4.59, 5.08, 48.04], [-10.21, 5.04, 47.94], [-12.76, 2.21, 47.92], [-8.67, 0.88, 46.62], [-3.15, 0.9, 46.63], [-5.9, 3.66, 46.61], [-12.81, 5.01, 45.31], [-10.14, 2.32, 45.26], [-4.6, 2.19, 45.22], [-7.24, 5.05, 45.17], [-14.25, 3.64, 43.88], [-8.7, 3.65, 43.87], [-11.48, 0.89, 43.86], [-7.23, 2.26, 42.57], [-4.58, 5.08, 42.51], [-10.16, 4.94, 42.48], [-12.8, 2.3, 42.42], [-8.69, 0.89, 41.13], [-14.26, 0.89, 41.12], [-5.92, 3.64, 41.11], [-12.79, 5.01, 39.82], [-10.14, 2.32, 39.76], [-4.6, 2.19, 39.73], [-7.24, 5.05, 39.68], [-14.25, 3.64, 38.39], [-8.7, 3.65, 38.38], [-11.48, 0.89, 38.37], [-7.2, 2.26, 37.09], [-4.61, 5.08, 37.03], [-10.13, 4.95, 36.98], [-12.82, 2.29, 36.93], [-8.63, 0.9, 35.66], [-14.28, 0.88, 35.64], [-5.89, 3.63, 35.62], [-12.76, 5.07, 34.36], [-10.18, 2.23, 34.33], [-4.59, 2.2, 34.19], [-7.2, 5.03, 34.14], [-13.79, 3.3, 33.14], [-9.13, 4.0, 33.24], [-11.53, 0.91, 32.7], [-10.04, 5.06, 31.45], [-12.91, 2.16, 31.35]], "relaxed_positions_A": [[-17.48, 0.93, 6.65], [-17.48, 2.76, 8.21], [-17.48, 0.93, 9.76], [-19.07, 0.0, 12.8], [-19.07, 1.83, 14.35], [-19.07, 0.0, 15.91], [-19.07, 1.83, 19.0], [-17.48, 0.92, 20.55], [-19.07, 1.83, 22.11], [-17.48, 0.91, 25.16], [-17.48, 2.74, 26.71], [-17.48, 0.91, 28.27], [-19.07, 3.68, 6.65], [-19.07, 0.01, 8.21], [-19.07, 3.68, 9.76], [-20.65, 2.75, 12.8], [-20.65, 4.59, 14.35], [-20.65, 2.75, 15.91], [-20.65, 4.59, 19.0], [-19.07, 3.67, 20.55], [-20.65, 4.59, 22.11], [-19.06, 3.66, 25.15], [-19.07, 5.49, 26.71], [-19.07, 3.66, 28.26], [-14.3, 0.93, 6.65], [-14.3, 2.76, 8.21], [-14.3, 0.93, 9.76], [-15.89, 0.0, 12.8], [-15.89, 1.83, 14.35], [-15.89, 0.0, 15.91], [-15.89, 1.83, 19.0], [-14.3, 0.92, 20.55], [-15.89, 1.83, 22.11], [-14.3, 0.91, 25.16], [-14.3, 2.75, 26.71], [-14.3, 0.91, 28.26], [-15.89, 3.68, 6.65], [-15.89, 0.01, 8.21], [-15.89, 3.68, 9.76], [-17.48, 2.75, 12.8], [-17.48, 4.59, 14.35], [-17.48, 2.75, 15.91], [-17.48, 4.59, 19.0], [-15.89, 3.67, 20.55], [-17.48, 4.59, 22.11], [-15.89, 3.66, 25.16], [-15.89, 5.5, 26.71], [-15.89, 3.66, 28.27], [-11.12, 0.93, 6.65], [-11.12, 2.76, 8.21], [-11.12, 0.93, 9.76], [-12.71, 0.0, 12.8], [-12.71, 1.83, 14.35], [-12.71, 0.0, 15.91], [-12.71, 1.83, 19.0], [-11.12, 0.92, 20.55], [-12.71, 1.83, 22.11], [-11.12, 0.91, 25.16], [-11.12, 2.75, 26.71], [-11.13, 0.91, 28.26], [-12.71, 3.68, 6.65], [-12.71, 0.01, 8.21], [-12.71, 3.68, 9.76], [-14.3, 2.75, 12.8], [-14.3, 4.59, 14.35], [-14.3, 2.75, 15.91], [-14.3, 4.59, 19.0], [-12.71, 3.67, 20.55], [-14.3, 4.59, 22.11], [-12.71, 3.66, 25.15], [-12.71, 5.5, 26.7], [-12.71, 3.67, 28.26], [-7.95, 0.93, 6.65], [-7.95, 2.76, 8.21], [-7.95, 0.93, 9.76], [-9.53, 0.0, 12.8], [-9.53, 1.83, 14.35], [-9.53, 0.0, 15.91], [-9.53, 1.83, 19.0], [-7.94, 0.92, 20.55], [-9.53, 1.83, 22.11], [-7.94, 0.9, 25.17], [-7.94, 2.74, 26.72], [-7.95, 0.9, 28.28], [-9.53, 3.68, 6.65], [-9.54, 0.01, 8.21], [-9.53, 3.68, 9.76], [-11.12, 2.75, 12.8], [-11.12, 4.59, 14.35], [-11.12, 2.75, 15.91], [-11.12, 4.59, 19.0], [-9.53, 3.67, 20.55], [-11.12, 4.59, 22.11], [-9.53, 3.66, 25.16], [-9.53, 5.49, 26.72], [-9.53, 3.65, 28.27], [-4.77, 0.93, 6.65], [-4.77, 2.76, 8.21], [-4.77, 0.93, 9.76], [-6.36, 0.0, 12.8], [-6.36, 1.83, 14.35], [-6.36, 0.0, 15.91], [-6.36, 1.83, 19.0], [-4.77, 0.92, 20.55], [-6.36, 1.83, 22.11], [-4.77, 0.9, 25.16], [-4.77, 2.74, 26.72], [-4.76, 0.9, 28.27], [-6.36, 3.68, 6.65], [-6.36, 0.01, 8.21], [-6.36, 3.68, 9.76], [-7.94, 2.75, 12.8], [-7.94, 4.59, 14.35], [-7.94, 2.75, 15.91], [-7.94, 4.59, 19.0], [-6.36, 3.67, 20.55], [-7.94, 4.59, 22.11], [-6.36, 3.66, 25.17], [-6.36, 5.49, 26.72], [-6.35, 3.65, 28.28], [-1.59, 0.93, 6.65], [-1.59, 2.76, 8.21], [-1.59, 0.93, 9.76], [-3.18, 0.0, 12.8], [-3.18, 1.83, 14.35], [-3.18, 0.0, 15.91], [-3.18, 1.83, 19.0], [-1.59, 0.92, 20.55], [-3.18, 1.83, 22.11], [-1.59, 0.9, 25.14], [-1.59, 2.73, 26.7], [-1.58, 0.89, 28.24], [-3.18, 3.68, 6.65], [-3.18, 0.01, 8.21], [-3.18, 3.68, 9.76], [-4.77, 2.75, 12.8], [-4.77, 4.59, 14.35], [-4.77, 2.75, 15.91], [-4.77, 4.59, 19.0], [-3.18, 3.67, 20.55], [-4.77, 4.59, 22.11], [-3.19, 3.65, 25.16], [-3.18, 5.49, 26.71], [-3.17, 3.65, 28.26], [-20.66, 0.93, 6.65], [-20.66, 2.76, 8.21], [-20.66, 0.93, 9.76], [0.0, 0.0, 12.8], [0.0, 1.83, 14.35], [-22.24, 0.0, 15.91], [0.0, 1.83, 19.0], [-20.65, 0.92, 20.55], [-22.24, 1.83, 22.11], [-20.65, 0.91, 25.15], [-20.66, 2.74, 26.7], [-20.66, 0.91, 28.25], [-0.0, 3.68, 6.65], [-0.0, 0.01, 8.21], [-0.0, 3.68, 9.76], [-1.59, 2.75, 12.8], [-1.59, 4.59, 14.35], [-1.59, 2.75, 15.91], [-1.59, 4.59, 19.0], [0.0, 3.67, 20.55], [-1.59, 4.59, 22.11], [-0.0, 3.65, 25.14], [-22.24, 5.49, 26.69], [-0.0, 3.65, 28.25], [-1.8, 5.1, 50.95], [-21.16, 2.22, 50.83], [-13.79, 3.99, 49.13], [-20.27, 3.28, 49.03], [-0.42, 0.86, 49.6], [-18.34, 2.26, 48.1], [-15.71, 5.08, 48.04], [-21.33, 5.04, 47.95], [-1.64, 2.21, 47.92], [-19.79, 0.88, 46.62], [-14.27, 0.9, 46.63], [-17.02, 3.66, 46.62], [-1.69, 5.01, 45.31], [-21.26, 2.33, 45.26], [-15.72, 2.19, 45.23], [-18.36, 5.05, 45.18], [-3.13, 3.64, 43.89], [-19.82, 3.65, 43.88], [-0.35, 0.89, 43.87], [-18.35, 2.26, 42.57], [-15.7, 5.08, 42.51], [-21.28, 4.94, 42.48], [-1.68, 2.3, 42.43], [-19.81, 0.89, 41.14], [-3.13, 0.9, 41.13], [-17.04, 3.65, 41.12], [-1.67, 5.01, 39.83], [-21.26, 2.33, 39.77], [-15.72, 2.19, 39.73], [-18.36, 5.05, 39.68], [-3.13, 3.64, 38.39], [-19.82, 3.65, 38.38], [-0.35, 0.89, 38.37], [-18.32, 2.26, 37.1], [-15.73, 5.08, 37.04], [-21.25, 4.95, 36.98], [-1.7, 2.29, 36.94], [-19.74, 0.9, 35.66], [-3.17, 0.89, 35.64], [-17.01, 3.63, 35.62], [-1.62, 5.09, 34.38], [-21.31, 2.23, 34.34], [-15.71, 2.19, 34.2], [-18.33, 5.02, 34.14], [-2.66, 3.33, 33.17], [-20.27, 4.0, 33.25], [-0.42, 0.93, 32.69], [-21.16, 5.07, 31.46], [-1.8, 2.21, 31.35], [-12.92, 5.1, 50.95], [-10.03, 2.22, 50.83], [-2.67, 3.99, 49.13], [-9.15, 3.28, 49.03], [-11.54, 0.86, 49.6], [-7.22, 2.26, 48.1], [-4.59, 5.08, 48.04], [-10.21, 5.04, 47.95], [-12.76, 2.21, 47.92], [-8.67, 0.88, 46.62], [-3.15, 0.9, 46.63], [-5.9, 3.66, 46.62], [-12.81, 5.01, 45.31], [-10.14, 2.33, 45.26], [-4.6, 2.19, 45.23], [-7.24, 5.05, 45.18], [-14.25, 3.64, 43.89], [-8.69, 3.65, 43.88], [-11.47, 0.89, 43.87], [-7.23, 2.26, 42.57], [-4.58, 5.08, 42.51], [-10.16, 4.94, 42.48], [-12.8, 2.3, 42.43], [-8.69, 0.89, 41.14], [-14.26, 0.9, 41.13], [-5.91, 3.65, 41.12], [-12.79, 5.01, 39.83], [-10.14, 2.33, 39.77], [-4.6, 2.19, 39.73], [-7.24, 5.05, 39.68], [-14.25, 3.64, 38.39], [-8.69, 3.65, 38.38], [-11.47, 0.89, 38.37], [-7.2, 2.26, 37.1], [-4.61, 5.08, 37.04], [-10.13, 4.95, 36.98], [-12.82, 2.29, 36.94], [-8.62, 0.9, 35.67], [-14.29, 0.88, 35.64], [-5.89, 3.63, 35.63], [-12.75, 5.07, 34.38], [-10.18, 2.23, 34.34], [-4.59, 2.2, 34.21], [-7.2, 5.03, 34.14], [-13.78, 3.31, 33.15], [-9.15, 3.99, 33.24], [-11.53, 0.92, 32.7], [-10.04, 5.06, 31.46], [-12.91, 2.16, 31.36]], "largest_force_eV_per_A": 0.023}, "notes_on_the_results": {"warnings": ["ZnAl₂Se₄'s bare levels, and so the dipole, are those of its partly filled plane, and may be far from a real surface's. So may the line-up, where the crystals hardly bond."]}, "run_times": ["structure search with the learned potential PET-MAD and D3 (266 atoms): 491 s on 16 vCPUs (AMD EPYC).", "r²SCAN+rVV10 potentials and edges of a bulk crystal in our DFT code, 2 runs (3 to 7 atoms): 7 to 9 s each on 16 vCPUs (AMD EPYC).", "HSE06 band edges of a bulk crystal in our DFT code, 2 runs (3 to 7 atoms): 12 to 17 s each on 16 vCPUs (AMD EPYC).", "r²SCAN+rVV10 relaxation of a slab in our DFT code (266 atoms): 505 s on 60 vCPUs (AMD EPYC).", "r²SCAN+rVV10 single point of a slab in our DFT code (266 atoms): 259 s on 60 vCPUs (AMD EPYC).", "r²SCAN+rVV10 relaxation of a slab in our DFT code, 2 runs (98 to 168 atoms): 192 to 341 s each on 16 vCPUs (AMD EPYC).", "r²SCAN+rVV10 single point of a slab in our DFT code, 2 runs (98 to 168 atoms): 86 to 164 s each on 16 vCPUs (AMD EPYC)."]}